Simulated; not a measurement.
{"series": "Reactions with SiH4 in the gas: silylation, by its H–SiH3, at a precursor's Me-amd", "what_changes": "the precursor, which may be a fragment of one or the product of its earlier exchanges, and may never have been made", "about": "These values are gathered from the members' own records, and the series may have further members that aren't given here. A pair of members is compared in the methods that have both. The methods disagree on it if two put it in opposite orders, each by more than any stated margin, and it's otherwise too close to tell if one is within that margin. Signs are counted likewise. A percentage is null where the mean size is within the margin. Agreement between methods doesn't show that they're right.", "quantities": [{"quantity": "the reaction's enthalpy at 298 K, in kJ/mol", "methods_and_checks": ["Single points in def2-TZVPD in PySCF, on ωB97X-D3(BJ) structures (or in a few cases ωB97X-V's) that the learned potential OrbMol-v2 proposed, with harmonic thermal terms. Each is one reaction of free molecules in the gas, which was listed by rule, and the pair may react faster in another way. Against measurements on small molecules, ωB97M-V missed three of our five marks. Its reaction enthalpies are off by 7 kJ/mol on average (8%) in 27 cases with no transition metal, which passed, and by 20 (24%) in 14 with one, which missed. Its 16 rates of abstraction are off threefold on average, which passed. Its 12 other rates are off twentyfold, and their changes between like cases by 106%, which missed. The worst are its only two of transition metals: Ti(NMe2)4 with NH3 is ten million times too slow, for no known reason, and Fe(CO)4 with H2, which changes spin, 20,000 times too fast. Its 20 activation energies are off by 7 kJ/mol (42%), which missed. In that order CCSD(T), which lacks that Ti case, is off by 6%, 16%, elevenfold, eightfold and 21%. Four more cases have no calculated rate. Nearly all the rates are of silanes and germanes, and none is of Mo, W, Ru, Rh or Ir, nor of an exchange between centres, a silylation, an addition to an oxo or a transfer of O."], "members": [{"member": "Co(Me-amd)2 + SiH4 → Co(Me-amd)(SiH3) + HMe-amd (Me-amd is N,N'-dimethylacetamidinate, C4H9N2) (Co(Me-amd)2 as a quartet) (Co(Me-amd)(SiH3) as a quartet)", "ωB97M-V": 117.6, "PW6B95-D3(BJ)": 114.7, "PBE0-D3(BJ)": 106.4, "r²SCAN-D4": 117.1}, {"member": "Cu(Me-amd) + SiH4 → Cu(SiH3) + HMe-amd (Me-amd is N,N'-dimethylacetamidinate, C4H9N2)", "note": "Its own record has doubts.", "ωB97M-V": -12.3, "PW6B95-D3(BJ)": -18.1, "PBE0-D3(BJ)": -24.2, "r²SCAN-D4": -19.0}, {"member": "Ir(Me-amd)(CO)2 + SiH4 → Ir(SiH3)(CO)2 + HMe-amd (Me-amd is N,N'-dimethylacetamidinate, C4H9N2)", "ωB97M-V": 114.0, "PW6B95-D3(BJ)": 107.1, "PBE0-D3(BJ)": 109.5, "r²SCAN-D4": 114.2}, {"member": "Ni(Me-amd)2 + SiH4 → Ni(Me-amd)(SiH3) + HMe-amd (Me-amd is N,N'-dimethylacetamidinate, C4H9N2) (Ni(Me-amd)(SiH3) as a triplet)", "note": "Its own record has doubts.", "ωB97M-V": 111.6, "PW6B95-D3(BJ)": 113.5, "PBE0-D3(BJ)": 98.3, "r²SCAN-D4": 118.7}, {"member": "Rh(Me-amd)(CO)2 + SiH4 → Rh(SiH3)(CO)2 + HMe-amd (Me-amd is N,N'-dimethylacetamidinate, C4H9N2)", "note": "Its own record has doubts.", "ωB97M-V": 70.8, "PW6B95-D3(BJ)": 66.6, "PBE0-D3(BJ)": 69.0, "r²SCAN-D4": 88.5}, {"member": "Ru(Me-amd)2(CO)2 + SiH4 → Ru(Me-amd)(SiH3)(CO)2 + HMe-amd (Me-amd is N,N'-dimethylacetamidinate, C4H9N2)", "ωB97M-V": 6.2, "PW6B95-D3(BJ)": 2.2, "PBE0-D3(BJ)": -3.4, "r²SCAN-D4": 4.7}, {"member": "Sc(Me-amd)3 + SiH4 → Sc(Me-amd)2(SiH3) + HMe-amd (Me-amd is N,N'-dimethylacetamidinate, C4H9N2)", "ωB97M-V": 174.0, "PW6B95-D3(BJ)": 165.4, "PBE0-D3(BJ)": 157.5, "r²SCAN-D4": 171.8}, {"member": "Sc(Me-amd)Cp2 + SiH4 → Sc(SiH3)Cp2 + HMe-amd (Me-amd is N,N'-dimethylacetamidinate, C4H9N2) (Cp is cyclopentadienyl, C5H5)", "ωB97M-V": 180.5, "PW6B95-D3(BJ)": 176.0, "PBE0-D3(BJ)": 165.7, "r²SCAN-D4": 182.7}], "agreement": {"margin": 4.0, "all methods": {"on_each_member's_sign": {"agree": 7, "disagree": 0, "too_close_to_tell": 1}, "on_each_pair's_order": {"agree": 25, "disagree": 1, "too_close_to_tell": 2}}, "PW6B95-D3(BJ) against ωB97M-V": {"on_each_member's_sign": {"agree": 7, "disagree": 0, "too_close_to_tell": 1}, "on_each_pair's_order": {"agree": 25, "disagree": 0, "too_close_to_tell": 3}, "mean_difference": -4.37, "mean_absolute_difference_as_percent_of_the_mean_size": 4.9, "mean_absolute_difference_in_changes_between_members_as_percent_of_their_mean_size": 4.3}, "PBE0-D3(BJ) against ωB97M-V": {"on_each_member's_sign": {"agree": 7, "disagree": 0, "too_close_to_tell": 1}, "on_each_pair's_order": {"agree": 26, "disagree": 0, "too_close_to_tell": 2}, "mean_difference": -10.4, "mean_absolute_difference_as_percent_of_the_mean_size": 10.6, "mean_absolute_difference_in_changes_between_members_as_percent_of_their_mean_size": 7.1}, "r²SCAN-D4 against ωB97M-V": {"on_each_member's_sign": {"agree": 8, "disagree": 0}, "on_each_pair's_order": {"agree": 25, "disagree": 0, "too_close_to_tell": 3}, "mean_difference": 2.04, "mean_absolute_difference_as_percent_of_the_mean_size": 4.8, "mean_absolute_difference_in_changes_between_members_as_percent_of_their_mean_size": 9.8}}}, {"quantity": "the enthalpy of the fastest path's highest saddle over the free reactants at 298 K, in kJ/mol", "methods_and_checks": ["Single points in def2-TZVPD in PySCF, on ωB97X-D3(BJ) structures (or in a few cases ωB97X-V's) that the learned potential OrbMol-v2 proposed, with harmonic thermal terms. Each is one reaction of free molecules in the gas, which was listed by rule, and the pair may react faster in another way. Against measurements on small molecules, ωB97M-V missed three of our five marks. Its reaction enthalpies are off by 7 kJ/mol on average (8%) in 27 cases with no transition metal, which passed, and by 20 (24%) in 14 with one, which missed. Its 16 rates of abstraction are off threefold on average, which passed. Its 12 other rates are off twentyfold, and their changes between like cases by 106%, which missed. The worst are its only two of transition metals: Ti(NMe2)4 with NH3 is ten million times too slow, for no known reason, and Fe(CO)4 with H2, which changes spin, 20,000 times too fast. Its 20 activation energies are off by 7 kJ/mol (42%), which missed. In that order CCSD(T), which lacks that Ti case, is off by 6%, 16%, elevenfold, eightfold and 21%. Four more cases have no calculated rate. Nearly all the rates are of silanes and germanes, and none is of Mo, W, Ru, Rh or Ir, nor of an exchange between centres, a silylation, an addition to an oxo or a transfer of O."], "members": [{"member": "Co(Me-amd)2 + SiH4 → Co(Me-amd)(SiH3) + HMe-amd (Me-amd is N,N'-dimethylacetamidinate, C4H9N2) (Co(Me-amd)2 as a quartet) (Co(Me-amd)(SiH3) as a quartet)", "ωB97M-V": 91.5, "PW6B95-D3(BJ)": 83.1, "PBE0-D3(BJ)": 63.2, "r²SCAN-D4": 54.4}, {"member": "Cu(Me-amd) + SiH4 → Cu(SiH3) + HMe-amd (Me-amd is N,N'-dimethylacetamidinate, C4H9N2)", "note": "Its own record has doubts.", "ωB97M-V": -8.9, "PW6B95-D3(BJ)": -15.5, "PBE0-D3(BJ)": -37.4, "r²SCAN-D4": -54.0}, {"member": "Ir(Me-amd)(CO)2 + SiH4 → Ir(SiH3)(CO)2 + HMe-amd (Me-amd is N,N'-dimethylacetamidinate, C4H9N2)", "ωB97M-V": 59.0, "PW6B95-D3(BJ)": 57.9, "PBE0-D3(BJ)": 42.4, "r²SCAN-D4": 37.8}, {"member": "Ni(Me-amd)2 + SiH4 → Ni(Me-amd)(SiH3) + HMe-amd (Me-amd is N,N'-dimethylacetamidinate, C4H9N2) (Ni(Me-amd)(SiH3) as a triplet)", "note": "Its own record has doubts.", "ωB97M-V": 88.8, "PW6B95-D3(BJ)": 84.6, "PBE0-D3(BJ)": 61.5, "r²SCAN-D4": 71.2}, {"member": "Ru(Me-amd)2(CO)2 + SiH4 → Ru(Me-amd)(SiH3)(CO)2 + HMe-amd (Me-amd is N,N'-dimethylacetamidinate, C4H9N2)", "ωB97M-V": 53.8, "PW6B95-D3(BJ)": 55.2, "PBE0-D3(BJ)": 44.2, "r²SCAN-D4": 49.2}, {"member": "Sc(Me-amd)3 + SiH4 → Sc(Me-amd)2(SiH3) + HMe-amd (Me-amd is N,N'-dimethylacetamidinate, C4H9N2)", "ωB97M-V": 101.7, "PW6B95-D3(BJ)": 90.3, "PBE0-D3(BJ)": 79.2, "r²SCAN-D4": 80.1}, {"member": "Sc(Me-amd)Cp2 + SiH4 → Sc(SiH3)Cp2 + HMe-amd (Me-amd is N,N'-dimethylacetamidinate, C4H9N2) (Cp is cyclopentadienyl, C5H5)", "ωB97M-V": 124.5, "PW6B95-D3(BJ)": 110.6, "PBE0-D3(BJ)": 98.9, "r²SCAN-D4": 101.5}], "agreement": {"margin": 4.0, "all methods": {"on_each_member's_sign": {"agree": 7, "disagree": 0}, "on_each_pair's_order": {"agree": 19, "disagree": 1, "too_close_to_tell": 1}}, "PW6B95-D3(BJ) against ωB97M-V": {"on_each_member's_sign": {"agree": 7, "disagree": 0}, "on_each_pair's_order": {"agree": 19, "disagree": 0, "too_close_to_tell": 2}, "mean_difference": -6.31, "mean_absolute_difference_as_percent_of_the_mean_size": 8.9, "mean_absolute_difference_in_changes_between_members_as_percent_of_their_mean_size": 13.4}, "PBE0-D3(BJ) against ωB97M-V": {"on_each_member's_sign": {"agree": 7, "disagree": 0}, "on_each_pair's_order": {"agree": 19, "disagree": 0, "too_close_to_tell": 2}, "mean_difference": -22.6, "mean_absolute_difference_as_percent_of_the_mean_size": 30.0, "mean_absolute_difference_in_changes_between_members_as_percent_of_their_mean_size": 16.1}, "r²SCAN-D4 against ωB97M-V": {"on_each_member's_sign": {"agree": 7, "disagree": 0}, "on_each_pair's_order": {"agree": 19, "disagree": 1, "too_close_to_tell": 1}, "mean_difference": -24.3, "mean_absolute_difference_as_percent_of_the_mean_size": 32.2, "mean_absolute_difference_in_changes_between_members_as_percent_of_their_mean_size": 30.7}}}]}